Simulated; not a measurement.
{"formula": "Sr2Ca3Sb4", "space_group": "P2_1/c", "property": "band gap", "method": {"name": "HSE06, without phonons or spin–orbit coupling, but for the values that name the coupling", "program": "dft"}, "notes": ["HSE06's band edges were sought on its k-mesh, at points where the ground state's bands lie at or near their edges, and where its own levels pointed to a narrower gap. So a place that symmetry doesn't fix is usually taken from those bands, and is only rough.", "The change that spin–orbit coupling makes to the gap is from HSE06 made self-consistent with it.", "Coordinates of k are in the reciprocal axes of the conventional cell."], "values": {"band_gap_eV": 0.54, "gap_type": "indirect", "valence_top_at": "near k = (0, 0, 0.36)", "conduction_bottom_at": "near k = (0.38, 0, −0.49)", "least_direct_gap_eV": 0.65, "least_direct_gap_at": "near k = (0, 0.07, 0.4)", "band_gap_with_spin_orbit_eV": 0.52, "least_direct_gap_with_spin_orbit_eV": 0.63}, "structure": {"cell": {"a": 8.905, "b": 8.387, "c": 8.32, "beta": 112.99}, "sites": [["Sr", "4e", 0.3175, 0.186, 0.4519], ["Ca", "2a", 0, 0, 0], ["Ca", "4e", 0.277, 0.6522, 0.2826], ["Sb", "4e", 0.0053, 0.1234, 0.623], ["Sb", "4e", 0.4012, 0.5405, 0.6766]], "relaxed_in": "r²SCAN+rVV10", "starting_structure": "a guess, made by putting other elements into another crystal's structure, and relaxing or resizing it with learned potentials"}, "ground_state": {"method": "r²SCAN+rVV10", "program": "dft", "energy_above_hull_meV_per_atom": 0, "band_gap_eV": 0.29, "band_gap_with_spin_orbit_eV": 0.28, "magnetic_order": "none"}, "notes_on_the_results": {"notes": ["At their nearest, the two edges' k-points lie 0.27 Å⁻¹ apart.", "The coupling changes the ground state's gap, and its direct gaps on average, by so little that the bands are taken not to be inverted by it."], "on_the_method": {"known_error": "In our tests on 27 semiconductors to which it gave under 1 eV, HSE06 missed the measured gap by 0.2 eV on average."}}, "run_times": {"this_property": ["HSE06 single point with band energies, 9 runs (18 atoms): from 44 s (20 k-points, bands at 9 k-points) to 91 s (36 k-points, bands at 17 k-points) on 32 vCPUs (AMD EPYC), summing to 9.6 min.", "HSE06 single point with band energies, 3 runs (18 atoms, 6 k-points): from 56 s (bands at 9 k-points) to 86 s (bands at 15 k-points) on 16 vCPUs (AMD EPYC), summing to 3.8 min.", "HSE06+SOC single point with band energies, 3 runs (18 atoms, 20 k-points): from 8.2 min (bands at 4 k-points) to 21 min (bands at 17 k-points) on 16 vCPUs (AMD EPYC), summing to 47 min.", "Together these used 19 vCPU-hours."]}}